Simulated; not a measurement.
{"material": "P-3m1 Ho₂O₂Se(0001) on Fm-3m CaF₂(111)", "family": "junctions of semiconductors and insulators", "design": {"substrate": "CaF2", "film": "Ho2O2Se", "fit": 1}, "method": "One abrupt interface between two stoichiometric slabs in vacuum, at 0 K, with the film strained to the substrate. Indices are on the axes of each space group's standard setting. Each crystal was relaxed beforehand in r²SCAN+rVV10 in VASP. The learned potential PET-MAD ranked its faces and endings, and with D3 chose the arrangement, and but for magnetic metals and some other magnets set the film's thinning and inner displacements and each slab's far face, which DFT holds as they are. r²SCAN+rVV10 in our DFT code (PAW, 480 eV, dipole correction) relaxed up to 6 Å on each side of the interface, and the same atoms of each slab alone, for up to three pairs of endings. The values are those of the pair with the highest work of separation less the cost of its two cuts, which is the potential's less what the bare slabs gain in DFT. Band edges are those of the unstrained bulk crystals in HSE06, plus any spin–orbit shift from r²SCAN in VASP, lined up by the atoms' potentials in each slab's middle, and followed to the interface along any field there.", "check_against_measurements": {"summary": "The valence offsets were compared with published measurements on 103 pairs, whatever face was measured, and the conduction offsets on 40, many of them derived from measured gaps. They were 0.91 and 0.93 eV off (root mean square). Half of the valence offsets were within 0.38 eV, but 19 missed by over 1 eV, and the worst by 3.9 eV. Sorted afterwards, those with a face that is said to be made neutral by a partly filled plane, or with a warning of a field, did no better than predicting no change, and those with a gap of over 6 eV were about 1.2 eV off. The work and the dipole are unchecked. About a fifth of the library was added after this comparison: most of its magnets, ordered alloys and semimetals, every crystal of over 24 atoms, and those with Pr, Nd or a noble gas.", "properties": {"valence offset": {"bar": "missed, with a mean error in a change of 0.92 eV, against a bar of 0.35 and 1.76 for predicting no change", "least_change_taken_as_resolved": "0.95 eV"}, "conduction offset": {"bar": "missed, with a mean error in a change of 0.70 eV, against a bar of 0.35 and 1.42 for predicting no change", "least_change_taken_as_resolved": "0.95 eV"}}}, "known_limit": "Where our DFT code holds a lanthanide's 4f shell in the core, it uses pslibrary's PAW files with an added f projector. That projector was set by agreement with VASP, so a repeat in VASP isn't wholly independent. Our DFT code often warns that a k-mesh, which is shifted off Γ, lacks the crystal's symmetry. For 107 bulk crystals with that warning, the HSE06 gaps were within 0.1 eV of VASP's. Its effect on the slabs is untested.", "warnings": ["The 4f electrons of Ho are held in the core, as for a trivalent atom, by pslibrary's PAW files with an added f projector that was set by agreement with VASP.", "Nothing tests how far the two crystals would react in time, or whether this interface could be grown. Other faces, endings or oxygen contents can give very different values."], "substrate": {"formula": "CaF2", "space_group": "Fm-3m", "lattice_lengths_A": [5.427, 5.427, 5.427], "face": "(111)", "cells_in_the_ending": 1, "outer_planes_before_relaxing": "F, Ca at 0.8 Å, F at 1.6 Å", "on_the_relaxed_bare_face": "each element's outermost atom lies at a depth of 0.0 Å for F and 0.8 Å for Ca", "hse06_gap_eV": 9.49, "r2scan_rvv10_gap_without_spin_orbit_coupling_eV": 7.94, "spin_orbit_coupling_included": false, "bare_ionisation_energy_eV": 9.65, "bare_electron_affinity_eV": 0.16}, "film": {"formula": "Ho2O2Se", "space_group": "P-3m1", "lattice_lengths_A": [3.79, 3.79, 6.744], "face": "(0001)", "cells_in_the_ending": 1, "outer_planes_before_relaxing": "O, Ho at 0.6 Å, Se at 2.5 Å", "on_the_relaxed_bare_face": "each element's outermost atom lies at a depth of 0.0 Å for O, 0.6 Å for Ho and 2.5 Å for Se", "note": "The lattice lengths are the unstrained crystal's, and the bare levels the strained film's.", "hse06_gap_eV": 2.96, "r2scan_rvv10_gap_without_spin_orbit_coupling_eV": 2.48, "spin_orbit_coupling_included": true, "bare_ionisation_energy_eV": 4.84, "bare_electron_affinity_eV": 1.88}, "fit": "1 cell of Ho₂O₂Se(0001) on 1 of CaF₂(111), with [2-1-10] along [10-1], in 12.8 Å² and 33 atoms; the film is strained by +1.3% and +1.3% in the plane and −0.8% along its normal", "values": {"valence_offset_eV": 4.98, "conduction_offset_eV": -1.55, "work_of_separation_J_per_m2": 1.77, "shortest_distance_across_A": 2.25, "interface_dipole_eV": 0.17, "alignment": "straddling (type I), with the lower conduction edge in Ho₂O₂Se and the higher valence edge in Ho₂O₂Se"}, "standard_errors": {}, "definitions": {"valence_offset_eV": "The film's valence edge less the substrate's.", "conduction_offset_eV": "The film's conduction edge less the substrate's.", "work_of_separation_J_per_m2": "The energy to part the interface into two relaxed slabs, with the film still strained.", "shortest_distance_across_A": "The shortest distance between an atom of the substrate and one of the film.", "interface_dipole_eV": "How far joining raises the film's levels against the substrate's, from where a common vacuum level puts them."}, "search": ["the learned potential PET-MAD, with D3's dispersion, relaxed 32 placings, and has a work of separation of 1.74 J/m² for this one", "CaF₂ ends, before relaxing and in one cell of its face, in F, Ca at 0.8 Å, F at 1.6 Å", "Ho₂O₂Se ends, before relaxing and in one cell of its face, in O, Ho at 0.6 Å, Se at 2.5 Å", "the potential has no spin, and was given Y in place of Ho"], "other_endings": [], "bonding": "shortest distance across 2.25 Å (Ho–F, the film's atom first); contacts within 1.17 times their covalent radii and 0.7 Å of both atoms' shortest: Ho–F 7.8 per nm² at 2.25 Å, O–Ca 7.8 per nm² at 2.41 Å", "structure": {"cell_A": [[3.837, 0.0, 0.0], [-1.919, 3.323, 0.0], [0.0, 0.0, 51.2]], "symbols": "F Ca F F Ca F F Ca F F Ca F F Ca F F Ca F O Ho Se Ho O O Ho Se Ho O O Ho Se Ho O", "substrate_atoms": 18, "positions_from_the_learned_potential_A": [[0.0, 0.0, 6.84], [1.92, 1.11, 7.65], [0.0, 2.22, 8.44], [1.92, 1.11, 9.99], [-0.0, 2.21, 10.77], [1.92, 3.32, 11.56], [0.0, 2.22, 13.13], [0.0, 0.0, 13.91], [1.92, 1.11, 14.7], [0.0, 0.0, 16.26], [1.92, 1.11, 17.05], [0.0, 2.22, 17.83], [1.92, 1.11, 19.42], [-0.0, 2.22, 20.17], [3.83, 0.0, 20.99], [-0.0, 2.21, 22.57], [1.92, 3.32, 23.31], [1.92, 1.11, 24.08], [1.91, 1.1, 44.36], [1.91, 3.32, 43.8], [-0.01, 2.21, 41.81], [1.9, 1.1, 39.82], [1.91, 3.32, 39.25], [1.91, 1.1, 37.57], [1.91, 3.32, 37.02], [-0.01, 2.21, 35.07], [1.91, 1.1, 33.11], [1.91, 3.32, 32.56], [1.91, 1.1, 30.88], [1.91, 3.32, 30.29], [-0.01, 2.21, 28.34], [1.91, 1.1, 26.34], [1.91, 3.32, 25.78]], "relaxed_positions_A": [[0.0, 0.0, 6.84], [1.92, 1.11, 7.65], [0.0, 2.22, 8.44], [1.92, 1.11, 9.99], [-0.0, 2.21, 10.77], [1.92, 3.32, 11.56], [0.0, 2.22, 13.13], [0.0, 0.0, 13.91], [1.92, 1.11, 14.7], [0.0, 0.0, 16.26], [1.92, 1.11, 17.05], [0.0, 2.22, 17.83], [1.92, 1.11, 19.4], [-0.0, 2.21, 20.18], [3.84, -0.0, 20.96], [-0.0, 2.21, 22.54], [1.92, 3.32, 23.32], [1.92, 1.11, 24.05], [1.91, 1.1, 44.22], [1.91, 3.32, 43.66], [-0.01, 2.21, 41.67], [1.91, 1.1, 39.69], [1.91, 3.32, 39.12], [1.91, 1.11, 37.43], [1.91, 3.32, 36.88], [-0.01, 2.21, 34.93], [1.91, 1.11, 32.98], [1.91, 3.32, 32.43], [1.91, 1.11, 30.74], [1.91, 3.32, 30.19], [-0.0, 2.21, 28.25], [1.91, 1.11, 26.3], [1.91, 3.32, 25.73]], "largest_force_eV_per_A": 0.021}, "run_times": ["structure search with the learned potential PET-MAD and D3 (33 atoms): 93 s on 16 vCPUs (AMD EPYC).", "r²SCAN+rVV10 potentials and edges of a bulk crystal in our DFT code, 2 runs (3 to 5 atoms): 5 to 9 s each on 16 vCPUs (AMD EPYC, Intel Xeon).", "HSE06 band edges of a bulk crystal in our DFT code (3 atoms): 5 s on 16 vCPUs (Intel Xeon).", "HSE06 band edges of a bulk crystal in our DFT code (5 atoms): 34 s on 16 vCPUs (AMD EPYC).", "r²SCAN+rVV10 relaxation of a slab in our DFT code, 3 runs (15 to 33 atoms): 34 to 148 s each on 16 vCPUs (AMD EPYC, Intel Xeon).", "r²SCAN+rVV10 single point of a slab in our DFT code, 3 runs (15 to 33 atoms): 18 to 65 s each on 16 vCPUs (AMD EPYC, Intel Xeon)."]}